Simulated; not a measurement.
{"series": "Wet etching by OH⁻, with 3 further water molecules: Ge(OH)–OGeH₃, with OH or OGeH₃ on the centre", "what_changes": "the number of OGeH₃ groups on the centre", "about": "These values are gathered from the members' own records, and the series may have further members that aren't given here. A pair of members is compared in the methods that have both. The methods disagree on it if two put it in opposite orders, each by more than any stated margin, and it's otherwise too close to tell if one is within that margin. Signs are counted likewise. A percentage is null where the mean size is within the margin. Agreement between methods doesn't show that they're right.", "quantities": [{"quantity": "the free-energy barrier at 25 °C, in kJ/mol, as the largest rise from the separate reactants, their complex or an intermediate", "methods_and_checks": ["Each cluster is a free molecule, whose name gives the bond that breaks after a dash, or as atoms 1 and 2 of its SMILES, and one step's rate isn't a film's etch rate. The functionals' values are def2-TZVPD single points by PySCF 2.15.1, in SMD water unless another continuum is named, on B3LYP-D4's structures, which a learned potential proposed, and with B3LYP-D4's vibrations. Any CCSD(T) is Psi4 1.11's DLPNO, with MP2's correction to the basis limit and ωB97M-V's solvation. The separate reactants are the cluster alone, and the etchant with its waters, each at 1 mol/L but for water, which is pure. Every method's barrier is along the path whose top is the lowest found by ωB97M-V, though it may start from a minimum beside that path, and every method's highest free energy is on that same path, which needn't be the lowest by the other methods. These calculations missed their check against measurements. ωB97M-V's barriers are 13 kJ/mol (17%) off on average for molecules in water, and order 49 of 53 clearly different pairs rightly, but its differences are about as far off as the measured ones are large. Against films' etch rates it's 27 kJ/mol (30%) off for Si, Ge and their compounds, and 44 (54%) too low for metals' oxides. It orders only 24 of 35 clear pairs of films rightly, and wrongly makes nitride faster than silica in dilute HF, and Ge slower than Si in H₂O₂.", "Water's own path also runs in such a bath, so a barrier above water's doesn't mean that this etchant slows the step."], "members": [{"member": "Ge(OH)₃–OGeH₃", "note": "Associative.", "ωB97M-V": 39.2, "PBE0-D3(BJ)": 38.9, "r²SCAN-D4": 32.1, "LC-ωPBE-D3(BJ)": 37.5, "ωB97M-V in C-PCM": 36.0}, {"member": "Ge(OGeH₃)(OH)₂–OGeH₃", "note": "Associative.", "ωB97M-V": 38.4, "PBE0-D3(BJ)": 36.6, "r²SCAN-D4": 32.3, "LC-ωPBE-D3(BJ)": 37.6, "ωB97M-V in C-PCM": 37.7}, {"member": "Ge(OGeH₃)₂(OH)–OGeH₃", "note": "Associative.", "ωB97M-V": 40.6, "PBE0-D3(BJ)": 45.6, "r²SCAN-D4": 35.9, "LC-ωPBE-D3(BJ)": 46.1, "ωB97M-V in C-PCM": 35.4}], "agreement": {"margin": 4.0, "all methods": {"on_each_member's_sign": {"agree": 3, "disagree": 0}, "on_each_pair's_order": {"agree": 0, "disagree": 0, "too_close_to_tell": 3}}, "PBE0-D3(BJ) against ωB97M-V": {"on_each_member's_sign": {"agree": 3, "disagree": 0}, "on_each_pair's_order": {"agree": 0, "disagree": 0, "too_close_to_tell": 3}, "mean_difference": 0.967, "mean_absolute_difference_as_percent_of_the_mean_size": 6.0, "mean_absolute_difference_in_changes_between_members_as_percent_of_their_mean_size": null}, "r²SCAN-D4 against ωB97M-V": {"on_each_member's_sign": {"agree": 3, "disagree": 0}, "on_each_pair's_order": {"agree": 0, "disagree": 0, "too_close_to_tell": 3}, "mean_difference": -5.97, "mean_absolute_difference_as_percent_of_the_mean_size": 15.1, "mean_absolute_difference_in_changes_between_members_as_percent_of_their_mean_size": null}, "LC-ωPBE-D3(BJ) against ωB97M-V": {"on_each_member's_sign": {"agree": 3, "disagree": 0}, "on_each_pair's_order": {"agree": 0, "disagree": 0, "too_close_to_tell": 3}, "mean_difference": 1.0, "mean_absolute_difference_as_percent_of_the_mean_size": 6.8, "mean_absolute_difference_in_changes_between_members_as_percent_of_their_mean_size": null}, "ωB97M-V in C-PCM against ωB97M-V": {"on_each_member's_sign": {"agree": 3, "disagree": 0}, "on_each_pair's_order": {"agree": 0, "disagree": 0, "too_close_to_tell": 3}, "mean_difference": -3.03, "mean_absolute_difference_as_percent_of_the_mean_size": 7.7, "mean_absolute_difference_in_changes_between_members_as_percent_of_their_mean_size": null}}}, {"quantity": "the path's highest free energy above the separate reactants at 25 °C, in kJ/mol", "methods_and_checks": ["Each cluster is a free molecule, whose name gives the bond that breaks after a dash, or as atoms 1 and 2 of its SMILES, and one step's rate isn't a film's etch rate. The functionals' values are def2-TZVPD single points by PySCF 2.15.1, in SMD water unless another continuum is named, on B3LYP-D4's structures, which a learned potential proposed, and with B3LYP-D4's vibrations. Any CCSD(T) is Psi4 1.11's DLPNO, with MP2's correction to the basis limit and ωB97M-V's solvation. The separate reactants are the cluster alone, and the etchant with its waters, each at 1 mol/L but for water, which is pure. Every method's barrier is along the path whose top is the lowest found by ωB97M-V, though it may start from a minimum beside that path, and every method's highest free energy is on that same path, which needn't be the lowest by the other methods. These calculations missed their check against measurements. ωB97M-V's barriers are 13 kJ/mol (17%) off on average for molecules in water, and order 49 of 53 clearly different pairs rightly, but its differences are about as far off as the measured ones are large. Against films' etch rates it's 27 kJ/mol (30%) off for Si, Ge and their compounds, and 44 (54%) too low for metals' oxides. It orders only 24 of 35 clear pairs of films rightly, and wrongly makes nitride faster than silica in dilute HF, and Ge slower than Si in H₂O₂.", "Water's own path also runs in such a bath, so a barrier above water's doesn't mean that this etchant slows the step."], "members": [{"member": "Ge(OH)₃–OGeH₃", "ωB97M-V": 28.3, "PBE0-D3(BJ)": 30.0, "r²SCAN-D4": 16.5, "LC-ωPBE-D3(BJ)": 37.0, "ωB97M-V in C-PCM": 15.4}, {"member": "Ge(OGeH₃)(OH)₂–OGeH₃", "ωB97M-V": 29.5, "PBE0-D3(BJ)": 32.1, "r²SCAN-D4": 20.3, "LC-ωPBE-D3(BJ)": 37.6, "ωB97M-V in C-PCM": 16.5}, {"member": "Ge(OGeH₃)₂(OH)–OGeH₃", "ωB97M-V": 36.9, "PBE0-D3(BJ)": 41.0, "r²SCAN-D4": 27.3, "LC-ωPBE-D3(BJ)": 46.1, "ωB97M-V in C-PCM": 18.4}], "agreement": {"margin": 4.0, "all methods": {"on_each_member's_sign": {"agree": 3, "disagree": 0}, "on_each_pair's_order": {"agree": 0, "disagree": 0, "too_close_to_tell": 3}}, "PBE0-D3(BJ) against ωB97M-V": {"on_each_member's_sign": {"agree": 3, "disagree": 0}, "on_each_pair's_order": {"agree": 2, "disagree": 0, "too_close_to_tell": 1}, "mean_difference": 2.8, "mean_absolute_difference_as_percent_of_the_mean_size": 8.9, "mean_absolute_difference_in_changes_between_members_as_percent_of_their_mean_size": 27.9}, "r²SCAN-D4 against ωB97M-V": {"on_each_member's_sign": {"agree": 3, "disagree": 0}, "on_each_pair's_order": {"agree": 2, "disagree": 0, "too_close_to_tell": 1}, "mean_difference": -10.2, "mean_absolute_difference_as_percent_of_the_mean_size": 32.3, "mean_absolute_difference_in_changes_between_members_as_percent_of_their_mean_size": 30.2}, "LC-ωPBE-D3(BJ) against ωB97M-V": {"on_each_member's_sign": {"agree": 3, "disagree": 0}, "on_each_pair's_order": {"agree": 2, "disagree": 0, "too_close_to_tell": 1}, "mean_difference": 8.67, "mean_absolute_difference_as_percent_of_the_mean_size": 27.5, "mean_absolute_difference_in_changes_between_members_as_percent_of_their_mean_size": 12.8}, "ωB97M-V in C-PCM against ωB97M-V": {"on_each_member's_sign": {"agree": 3, "disagree": 0}, "on_each_pair's_order": {"agree": 0, "disagree": 0, "too_close_to_tell": 3}, "mean_difference": -14.8, "mean_absolute_difference_as_percent_of_the_mean_size": 46.9, "mean_absolute_difference_in_changes_between_members_as_percent_of_their_mean_size": 65.1}}}]}